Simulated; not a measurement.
{"formula": "Ba12GaSi3S20", "space_group": "Pm", "property": "effective masses", "method": {"name": "r²SCAN+rVV10 without spin–orbit coupling or phonons, as the bare bands' conductivity masses, averaged over each edge's carriers at 300 K", "program": "The DFT code and BoltzTraP2 26.3.1"}, "notes": ["A carrier's mass is the harmonic mean over directions.", "The distance to the next band is the least at one k-point, among the states within 0.1 eV of the edge.", "The moments are held in their order, which a real crystal may have lost at 300 K. Another order, even of nearly the same energy, can halve or double a heavy mass.", "Values are capped at 50 mₑ. A heavier mass is only rough, and the interpolation's noise can make it far too light.", "The remaining notes are on the crystal's structure and ground state.", "Where the moments lie on non-metals, the gap in r²SCAN+rVV10 can be far narrower than a hybrid functional's.", "r²SCAN+rVV10 can choose the wrong magnetic order, or give one to a crystal that really has none."], "caution": "Some of these results are doubtful; see the notes after them.", "structure": {"cell": {"a": 8.531, "b": 9.551, "c": 11.904, "beta": 91.03}, "sites": [["Ba", "1a", 0, 0, 0], ["Ba", "1a", 0.2964, 0, 0.4854], ["Ba", "1b", 0.4968, 0.5, 0.4464], ["Ba", "1b", 0.7785, 0.5, 0.9479], ["Ba", "2c", 0.3174, 0.2748, 0.7882], ["Ba", "2c", 0.4743, 0.2298, 0.1535], ["Ba", "2c", 0.8042, 0.2387, 0.6474], ["Ba", "2c", 0.9655, 0.269, 0.2917], ["Ga", "1a", 0.7047, 0, 0.3799], ["Si", "1a", 0.5825, 0, 0.8699], ["Si", "1b", 0.0846, 0.5, 0.5687], ["Si", "1b", 0.1971, 0.5, 0.0675], ["S", "1a", 0.0691, 0, 0.7263], ["S", "1a", 0.2122, 0, 0.2335], ["S", "1a", 0.3682, 0, 0.9569], ["S", "1a", 0.5397, 0, 0.6938], ["S", "1a", 0.7529, 0, 0.1927], ["S", "1a", 0.935, 0, 0.4816], ["S", "1b", 0.0403, 0.5, 0.7447], ["S", "1b", 0.2398, 0.5, 0.2438], ["S", "1b", 0.4076, 0.5, 0.9774], ["S", "1b", 0.5707, 0.5, 0.706], ["S", "1b", 0.712, 0.5, 0.2016], ["S", "1b", 0.8728, 0.5, 0.4755], ["S", "2c", 0.0772, 0.3143, 0.024], ["S", "2c", 0.2043, 0.3145, 0.5286], ["S", "2c", 0.5808, 0.1979, 0.4182], ["S", "2c", 0.7029, 0.1851, 0.9129]], "relaxed_in": "r²SCAN+rVV10", "starting_structure": "a guess, made by putting other elements into another crystal's structure, and relaxing or resizing it with learned potentials"}, "values": {"electron_mass_mₑ": "over 50", "electron_masses_by_direction_mₑ": {"at 16° from the normal to the ab plane": "over 50", "at 16° from a": "over 50", "along b": "over 50"}, "electron_density_of_states_mass_mₑ": 9.4, "effective_density_of_conduction_states_at_300_K_per_cm3": 7.2e+20, "distance_to_the_next_conduction_band_of_its_spin_eV": 2.89, "hole_mass_mₑ": 6.4, "hole_masses_by_direction_mₑ": {"at 17° from the normal to the ab plane": 3.8, "at 17° from a": 8.9, "along b": 11}, "hole_density_of_states_mass_mₑ": 4.7, "effective_density_of_valence_states_at_300_K_per_cm3": 2.5e+20, "distance_to_the_next_valence_band_of_its_spin_eV": 0.0}, "ground_state": {"method": "r²SCAN+rVV10", "program": "dft", "energy_above_hull_meV_per_atom": 15, "magnetic_order": "antiferromagnetic"}, "notes_on_the_results": {"notes": ["Electrons: 90 mₑ at 16° from the normal to the ab plane, 270 at 16° from a and 500 along b, with a harmonic mean of 180. Their density-of-states mass, with all bands and valleys, is 9.36 mₑ. At the edge's own wavevector, the next band of its spin lies 3.19 eV higher. Among the states within 0.1 eV of the edge, that vertical distance falls to about 2.89 eV.", "The gap of these bands, 0.30 eV, is well under HSE06's, 0.88, so their edges may be other states than the real ones, or have other shapes.", "The magnetic cell is twice as large as the crystal's primitive cell. That folds the bands, so the next band can be the same one, brought from another wavevector.", "A check of the slopes at some points suggests that the interpolation makes the holes about 12% too heavy."], "on_the_method": {"known_error": "We have no test on magnets or on bands as narrow as its electrons' and holes', whose masses depend strongly on the functional, and whose real carriers often hop as small polarons."}}, "run_times": {"this_property": ["r²SCAN+rVV10 single point with band energies, 7 runs (72 atoms, 24 k-points, spin-polarised): from 2.8 min (bands at 13 k-points) to 16 min (bands at 160 k-points) on 16 vCPUs (AMD EPYC), summing to 88 min.", "BoltzTraP2, band interpolation and Boltzmann transport (72 atoms, 26 bands, 199 irreducible k-points): 5 s on 4 vCPUs (AMD EPYC).", "Together these used 24 vCPU-hours."]}}